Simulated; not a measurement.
{"formula": "BaIn2Si3O10", "space_group": "P2_1/m", "property": "lattice thermal conductivity", "of": {"temperature_K": 300}, "method": {"name": "the phonons' Boltzmann equation with three-phonon, four-phonon and isotope scattering, and wave-like tunnelling between branches, on forces from r²SCAN", "program": "The DFT code, phono3py 4.13 and FourPhonon 1.3, with our own scripts for the force constants", "known_error": "In our test of r²SCAN near 300 K on 44 crystals that are bonded in three dimensions, it lay typically 13% above single crystals' measured values and 50% above polycrystals', and one in ten was off by a factor of 2."}, "notes": ["The crystal is taken as perfectly ordered, and any mixing of its elements on one kind of site, as in a solid solution, would usually lower the conductivity, and greatly if their masses differ widely.", "The conductivity is a mean over directions, for the perfect lattice as it is at 0 K, whether or not that survives to this temperature.", "The force constants were fitted to the forces in 70 randomly displaced supercells, with Born charges found by perturbation theory with r²SCAN.", "The strongest bonds set the cubic forces' share, which says little of a loosely held atom.", "The carriers' medians are weighted by the heat that each mode carries, and that of the free path needn't be the product of the other two. These medians follow whichever modes still carry the heat, so more scattering can raise them.", "Branches are counted from the lowest at each wavevector.", "The phonons' mesh has 147 wavevectors, and a listed mode's share of the heat is that of all its equivalent wavevectors together. The modes nearest Γ also stand for the longer waves that the mesh misses, so their shares, and those of the lowest frequencies, depend on the mesh.", "Tunnelling between branches is in the conductivity, and is left out of the shares of the heat and of the medians.", "An element's sites are numbered in the order in which the structure lists them.", "Wavevectors q are in the reciprocal axes of the conventional cell.", "The remaining notes are on the crystal's structure and ground state.", "The gap in r²SCAN is typically 20 to 30% too narrow, by our tests."], "values": {"conductivity_W_per_m_K": 3.8, "conductivity_by_axis_W_per_m_K": {"a": 3.8, "b": 3.1, "c": 4.5}, "isotopically_pure_conductivity_W_per_m_K": 3.8, "conductivity_in_100_nm_grains_W_per_m_K": 2.6, "conductivity_by_axis_within_one_100_nm_grain_W_per_m_K": {"a": 2.5, "b": 2.4, "c": 3.0}, "frequency_below_which_heat_is_carried_in_100_nm_grains_cm-1": {"50%": 66, "90%": 235}, "percent_of_heat_by_the_lowest_three_branches_in_100_nm_grains": 56, "lattice_thermal_diffusivity_mm2_per_s": 1.7, "isochoric_heat_capacity_MJ_per_m3_K": 2.23, "heat_carriers": {"median_free_path_nm": 42, "median_speed_km_per_s": 2.8, "median_lifetime_ps": 13, "percent_of_heat_capacity_that_carries_half_the_heat": 0.6}, "frequency_below_which_heat_is_carried_cm-1": {"50%": 53, "90%": 165}, "percent_of_heat_by_frequency_cm-1": {"0 to 50": 46, "50 to 100": 34, "100 to 150": 8, "150 to 200": 3, "200 to 250": 2, "250 to 300": 1, "over 300": 5}, "percent_of_heat_by_branch": {"1": 28, "2": 24, "3": 16, "4": 4, "5": 5, "6": 1, "7 to 96": 21}, "modes_that_carry_the_most_heat": [{"branch": 1, "at": "q = (1/7, 0, 0)", "equivalent_wavevectors": 2, "frequency_cm-1": 32, "speed_km_per_s": 3.3, "lifetime_ps": 74, "percent_of_heat": 6.0}, {"branch": 3, "at": "q = (0, 0, 1/7)", "equivalent_wavevectors": 2, "frequency_cm-1": 49, "speed_km_per_s": 6.2, "lifetime_ps": 24, "percent_of_heat": 5.3}, {"branch": 2, "at": "q = (0, 0, 1/7)", "equivalent_wavevectors": 2, "frequency_cm-1": 26, "speed_km_per_s": 3.4, "lifetime_ps": 72, "percent_of_heat": 4.8}, {"branch": 3, "at": "q = (1/7, 0, −1/7)", "equivalent_wavevectors": 2, "frequency_cm-1": 66, "speed_km_per_s": 5.8, "lifetime_ps": 15, "percent_of_heat": 3.5}, {"branch": 2, "at": "q = (1/7, 1/3, 0)", "equivalent_wavevectors": 4, "frequency_cm-1": 39, "speed_km_per_s": 3.0, "lifetime_ps": 25, "percent_of_heat": 2.9}, {"branch": 1, "at": "q = (0, 0, 1/7)", "equivalent_wavevectors": 2, "frequency_cm-1": 22, "speed_km_per_s": 3.0, "lifetime_ps": 58, "percent_of_heat": 2.9}, {"branch": 1, "at": "q = (1/7, 1/3, 0)", "equivalent_wavevectors": 4, "frequency_cm-1": 39, "speed_km_per_s": 2.7, "lifetime_ps": 30, "percent_of_heat": 2.9}, {"branch": 2, "at": "q = (0, 1/3, 1/7)", "equivalent_wavevectors": 4, "frequency_cm-1": 42, "speed_km_per_s": 3.6, "lifetime_ps": 16, "percent_of_heat": 2.7}], "heat_capacity_weighted_anharmonic_linewidth_percent_of_frequency": 1.8, "cubic_forces_at_classical_thermal_displacements_percent_of_harmonic": 13, "four_phonon_percent_of_heat_carrying_phonons_scattering": 7, "tunnelling_percent_of_conductivity": 9}, "structure": {"cell": {"a": 5.34, "b": 11.995, "c": 6.651, "beta": 106.5}, "sites": [["Ba", "2e", 0.2442, 0.25, 0.4781], ["In", "4f", 0.1569, 0.6, 0.1785], ["Si", "2e", 0.423, 0.25, 0.0115], ["Si", "4f", 0.3005, 0.5569, 0.709], ["O", "2e", 0.122, 0.25, 0.8686], ["O", "2e", 0.6387, 0.25, 0.8828], ["O", "4f", 0.0952, 0.5475, 0.8535], ["O", "4f", 0.1493, 0.6177, 0.4921], ["O", "4f", 0.4399, 0.0592, 0.6918], ["O", "4f", 0.4612, 0.1419, 0.1651]], "relaxed_in": "r²SCAN", "starting_structure": "a guess, made by putting other elements into another crystal's structure, and relaxing or resizing it with learned potentials"}, "ground_state": {"method": "r²SCAN", "program": "dft", "energy_above_hull_meV_per_atom": 0, "magnetic_order": "none"}, "notes_on_the_results": {"notes": ["The conductivity would be 8% higher without four-phonon scattering, and unchanged in the relaxation-time approximation.", "Our own correction for the longest sound waves, which phono3py's mesh samples poorly, gives 18% of the conductivity.", "The grains' walls are taken to scatter every phonon. The conductivity in grains includes 0.35 W/(m K) of tunnelling, which was calculated again with the walls' scattering added to the modes' widths. The values by axis within one grain include tunnelling.", "Tunnelling isn't calculated again for the mean values without four-phonon scattering and with one isotope of each element, but is held at 0.34 W/(m K).", "By the fitted force constants, the lowest optical mode at Γ is 68 cm⁻¹, with 47% of its kinetic energy on In, 31% on O (13% on O4), 11% on Si (11% on Si2) and 11% on Ba; and the lowest mode of the waves that double the cell, at q = (0, 1/2, 0), is 38 cm⁻¹, moving the atoms mostly along c, with 39% of its kinetic energy on In, 26% on O, 22% on Ba and 13% on Si. Under 40 cm⁻¹ the fit can be off by tens of cm⁻¹, and can hide a weak instability. A mode can be low because its atoms are heavy, so these shares needn't show which atom is held most loosely.", "A separate calculation of its harmonic spectrum, by frozen waves, found no imaginary mode at its own wavevectors."]}, "run_times": {"this_property": ["Drawing of randomly displaced supercells: 5 s on 4 vCPUs (AMD EPYC).", "r²SCAN single point, 70 runs: from 8 s (96 atoms, 3 k-points) to 38 s (160 atoms, 6 k-points) on 16 vCPUs (AMD EPYC), summing to 17 min.", "r²SCAN single point, 4 runs (96 atoms, 2 k-points): 18 to 19 s each on 4 vCPUs (AMD EPYC), summing to 74 s.", "r²SCAN DFPT permittivity and Born charges with their ground state (32 atoms, 24 k-points, further k-points of its own for the field's response): 36 s on 16 vCPUs (AMD EPYC).", "phono3py and FourPhonon, phonon Boltzmann transport with three-phonon scattering and randomly sampled four-phonon processes, after a fit of force constants to given forces (32 atoms, 147 three-phonon q-points): 13 min on 16 vCPUs (AMD EPYC).", "Together these used 8.4 vCPU-hours."]}}